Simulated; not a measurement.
{"property": "local vibrational modes of a defect", "host": "zinc-blende InP", "formula": "InP", "defect": "O on a site of P paired with Si on a site of In", "symbol": "O_P–Si_In", "charge": "+2", "space_group_of_the_host": "F-43m", "series": ["Local modes of O on a site of P paired with another defect, in zinc-blende InP", "Local modes of O_P–Si_In in zinc-blende InP, by charge", "Local modes of O_P–Si_In(+2) across hosts"], "method": "Every value is calculated by DFT, and not measured, in the plane-wave PAW program VASP 6.6.1, and is in the meta-GGA r²SCAN unless it's under another method's name. The cell has 64 sites, on the lattice of r²SCAN in our DFT code, with a shifted 2×2×2 k-mesh, a cutoff of 500 eV and the PAW files In_d, O_GW_new, P_GW and Si. Its charge has a uniform background, and its forces no correction for that. Each run began with a rough one in PBEsol, from neutral atoms, whose mismatch in charge can set off a BRMIX warning there. The form and spin that it starts from were the lowest at this charge in HSE06, in a search of many sites, shapes and spins in our DFT code, on an earlier build, in which this charge is stable for some Fermi levels. That leaves out states whose carrier spreads into the host's bands. Such a search misses a lower form in about 4% of cases. r²SCAN relaxed that start, and moved each light atom (O#2 and Si#1) by ±0.02 Å along three axes. The other force constants began as the perfect supercell's in r²SCAN, with guessed springs for new bonds. Those that a local mode needs were then calculated, by further moves along it, until at least 95% of it lay along calculated moves. That analysis is by our own code. To compare methods, r²SCAN, the screened hybrid HSE06 and the GGAs PBEsol and RPBE were each set to relax the defect in a cell of 64 sites with one k-point, and to move it there along the highest of those modes, up to three (only the highest of a degenerate set), allowing for a small change in their shape. All keep that one lattice. Each method's own would change its values. There is no dispersion term, spin–orbit coupling, temperature or zero-point expansion of the lattice.", "lab_check": "For modes of heavier atoms, r²SCAN passed a check against 45 measured lines in semiconductors, with none in an oxide. It found no mode for one. Its harmonic values of the rest were 2.0% off on average and 9% at worst, and its changes between defects in one host were 8% off, with the right sign in 269 of the 270 that were over 3%. HSE06 was about 2% off, and PBEsol and RPBE 3 to 4% too low. Over both H and heavier atoms, 45 isotope shifts were 4.6% off. Most of the measured lines were read in abstracts, reviews and tables, and no mode in a gap of the host's bands was among them.", "known_error": "No larger cell was tried in this host. In silicon, a cell of this size with this k-mesh mostly gave wavenumbers up to 3% lower than one of 216 sites, and another structure for H beside Pt or Ag. Harder PAW files at 950 eV changed 115 defects' modes by 0.5% on average and 7% at most. Moving every atom changed three defects' by at most 0.2%. A mode near a band's edge can count as local in one cell and not in another, and one can be missed if it's weakly localised, above all in a gap, or if it lies mostly on a displaced neighbour. Under 1,000 cm⁻¹ HSE06's values, which come from its forces, are now and then rough. ", "definitions": "A local mode here lies outside the perfect crystal's phonon bands (over 1% above their top, or in a gap and 2.5% clear of them), and has at least 30% of its kinetic energy on the light atoms and their neighbours. The defect's other atoms may have modes of their own, which are given apart, and only where they were calculated and lie over 2% above the bands. The point group is that of the atoms within about 3 Å of the defect, to 0.05 Å. Modes that it makes degenerate are given as one, at their mean, since the cell's shape and its k-points can split them, and can lower the point group too. Wavenumbers are harmonic unless they're called anharmonic, and are for each element's commonest isotope. Whether a mode shows in infrared absorption or Raman scattering isn't calculated. A light atom's force constants and own wavenumbers are with every other atom held, along its three principal axes, and aren't lines of a spectrum. Its quartiles are those of the wavenumbers among which its kinetic energy along that axis is shared once all atoms move. Inside the host's bands these are rough, since they rest mostly on the perfect crystal's force constants, and are no sharp lines. A small v is a vacancy.", "notes": ["The partly guessed force constants suggest a further mode above the host's bands, on the defect's other atoms. It wasn't calculated, and may be false."], "structure_in_r²SCAN": {"shape": "One Si lies on a 4-fold site of In, with 1 O at 1.62 Å and 3 P at 2.32 to 2.40 Å. One O lies 0.91 Å from a 4-fold site of P, with 1 Si at 1.62 Å and 1 In at 2.27 Å. Those two atoms are 1.62 Å apart.", "point_group": "Cs", "atoms_Å": {"Si#1": "0.000 0.000 0.000", "O#2": "-0.726 -1.027 1.026", "In#3": "-0.008 -2.548 2.548", "P#4": "1.304 1.516 1.172", "P#5": "1.305 -1.171 -1.516", "P#6": "-1.354 1.397 -1.397"}, "largest_force_left_eV/Å": 0.007}, "electrons_in_r²SCAN": {"net_spin_μB": 0, "least_gap_within_one_spin_at_the_k_point_eV": 1.57, "energies_of_other_net_spins_above_it_unrelaxed_with_64_sites_and_one_k_point_eV": {"2 μB": 1.61}}, "top_of_the_host's_phonon_bands_in_r²SCAN": "341 cm⁻¹, from the force constants of a perfect cell of 216 sites. Those lack the long-range field of the longest longitudinal optical waves, which may lie higher, or in a gap. Without that field a gap among the optical bands can also close, and a mode in it then isn't listed.", "local_modes": [{"r²SCAN_wavenumber_cm⁻¹": 867, "degeneracy": 1, "lies": "154% above the host's phonon bands", "motion": "It mainly stretches Si#1–O#2.", "shares_of_its_kinetic_energy": {"O#2": 0.63, "Si#1": 0.37}, "moves_for_a_longest_of_1": {"Si#1": "0.26 0.37 -0.37", "O#2": "-0.42 -0.64 0.64"}, "changes_of_bonds_with_those_moves": {"Si#1–O#2": 1.58, "O#2–In#3": -0.72, "Si#1–P#5": -0.2, "Si#1–P#4": -0.2, "Si#1–P#6": -0.29}, "direction_of_O#2's_move": "11° from a ⟨111⟩ direction", "isotopes_in_r²SCAN": [{"change": "¹⁸O in place of ¹⁶O at O#2", "wavenumber_cm⁻¹": 836, "shift_cm⁻¹": -30.6}, {"change": "³⁰Si in place of ²⁸Si at Si#1", "wavenumber_cm⁻¹": 856, "shift_cm⁻¹": -10.8}], "by_method_with_64_sites_and_one_k_point_cm⁻¹": {"r²SCAN": 866, "HSE06": 887, "PBEsol": 849, "RPBE": 815}, "methods'_range_as_%_of_their_mean": 8.4}, {"r²SCAN_wavenumber_cm⁻¹": 423, "degeneracy": 1, "lies": "24% above the host's phonon bands", "motion": "Si#1 moves to and fro between P#5 and P#4, lengthening one distance as it shortens the other: an asymmetric stretch.", "shares_of_its_kinetic_energy": {"Si#1": 0.62, "P#5": 0.16, "P#4": 0.16, "O#2": 0.03}, "moves_for_a_longest_of_1": {"Si#1": "0.00 0.71 0.71", "O#2": "0.00 -0.19 -0.19", "P#4": "-0.20 -0.33 -0.29", "P#5": "0.21 -0.29 -0.33", "P#6": "0.00 -0.09 -0.09"}, "changes_of_bonds_with_those_moves": {"Si#1–P#5": 1.3, "Si#1–P#4": -1.29}, "direction_of_Si#1's_move": "0° from a ⟨110⟩ direction", "isotopes_in_r²SCAN": [{"change": "¹⁸O in place of ¹⁶O at O#2", "wavenumber_cm⁻¹": 422, "shift_cm⁻¹": -0.6}, {"change": "³⁰Si in place of ²⁸Si at Si#1", "wavenumber_cm⁻¹": 414, "shift_cm⁻¹": -8.7}], "by_method_with_64_sites_and_one_k_point_cm⁻¹": {"r²SCAN": 426, "HSE06": 434, "PBEsol": 417, "RPBE": 419}, "methods'_range_as_%_of_their_mean": 4.0}, {"r²SCAN_wavenumber_cm⁻¹": 401, "degeneracy": 1, "lies": "18% above the host's phonon bands", "shares_of_its_kinetic_energy": {"Si#1": 0.5, "P#4": 0.15, "P#5": 0.15, "O#2": 0.13, "P#6": 0.04}, "moves_for_a_longest_of_1": {"Si#1": "-0.99 0.09 -0.10", "O#2": "0.39 -0.38 0.39", "P#4": "0.41 0.26 0.19", "P#5": "0.42 -0.18 -0.26", "P#6": "0.26 0.00 0.00"}, "changes_of_bonds_with_those_moves": {"O#2–In#3": -0.68, "Si#1–P#5": 1.03, "Si#1–P#4": 1.05, "Si#1–P#6": -0.82}, "direction_of_Si#1's_move": "8° from a ⟨100⟩ direction", "isotopes_in_r²SCAN": [{"change": "¹⁸O in place of ¹⁶O at O#2", "wavenumber_cm⁻¹": 398, "shift_cm⁻¹": -2.7}, {"change": "³⁰Si in place of ²⁸Si at Si#1", "wavenumber_cm⁻¹": 394, "shift_cm⁻¹": -6.5}], "by_method_with_64_sites_and_one_k_point_cm⁻¹": {"r²SCAN": 400, "HSE06": 407, "PBEsol": 386, "RPBE": 394}, "methods'_range_as_%_of_their_mean": 5.1}, {"r²SCAN_wavenumber_cm⁻¹": 360, "degeneracy": 1, "lies": "5% above the host's phonon bands, but so near them that the longest longitudinal optical waves, which the cell lacks, may reach it", "shares_of_its_kinetic_energy": {"Si#1": 0.19, "P#4": 0.17, "P#5": 0.17, "P#6": 0.1, "O#2": 0.09}, "moves_for_a_longest_of_1": {"Si#1": "0.28 -0.68 0.67", "O#2": "-0.75 -0.36 0.35", "In#3": "0.00 0.05 -0.05", "P#4": "0.28 0.83 -0.18", "P#5": "0.27 0.19 -0.83", "P#6": "-0.37 0.42 -0.43"}, "changes_of_bonds_with_those_moves": {"O#2–In#3": -0.3, "Si#1–P#5": 0.54, "Si#1–P#4": 0.55, "Si#1–P#6": 1.65}, "isotopes_in_r²SCAN": [{"change": "¹⁸O in place of ¹⁶O at O#2", "wavenumber_cm⁻¹": 358, "shift_cm⁻¹": -1.8}, {"change": "³⁰Si in place of ²⁸Si at Si#1", "wavenumber_cm⁻¹": 357, "shift_cm⁻¹": -2.1}]}, {"r²SCAN_wavenumber_cm⁻¹": 260, "degeneracy": 1, "lies": "in the gap between the host's phonon bands, from 179 to 295 cm⁻¹", "shares_of_its_kinetic_energy": {"P#6": 0.5, "O#2": 0.12, "P#4": 0.09, "P#5": 0.08, "Si#1": 0.04}, "moves_for_a_longest_of_1": {"Si#1": "0.21 -0.15 0.17", "O#2": "-0.65 0.11 -0.14", "P#4": "0.20 -0.19 0.32", "P#5": "0.21 -0.27 0.20", "P#6": "0.92 0.28 -0.29"}, "changes_of_bonds_with_those_moves": {"O#2–In#3": 0.41, "Si#1–P#6": 0.12}, "isotopes_in_r²SCAN": [{"change": "¹⁸O in place of ¹⁶O at O#2", "wavenumber_cm⁻¹": 258, "shift_cm⁻¹": -2.0}, {"change": "³⁰Si in place of ²⁸Si at Si#1", "wavenumber_cm⁻¹": 260, "shift_cm⁻¹": -0.4}]}, {"r²SCAN_wavenumber_cm⁻¹": 252, "degeneracy": 1, "lies": "in the gap between the host's phonon bands, from 179 to 295 cm⁻¹", "shares_of_its_kinetic_energy": {"O#2": 0.26, "P#5": 0.23, "P#4": 0.22, "Si#1": 0.09, "P#6": 0.07}, "moves_for_a_longest_of_1": {"Si#1": "0.00 -0.31 -0.33", "O#2": "-0.03 0.73 0.69", "P#4": "0.05 -0.23 -0.62", "P#5": "-0.03 -0.64 -0.23", "P#6": "0.02 -0.25 -0.27"}, "direction_of_O#2's_move": "2° from a ⟨110⟩ direction", "isotopes_in_r²SCAN": [{"change": "¹⁸O in place of ¹⁶O at O#2", "wavenumber_cm⁻¹": 249, "shift_cm⁻¹": -3.6}, {"change": "³⁰Si in place of ²⁸Si at Si#1", "wavenumber_cm⁻¹": 252, "shift_cm⁻¹": -0.8}]}, {"r²SCAN_wavenumber_cm⁻¹": 215, "degeneracy": 1, "lies": "in the gap between the host's phonon bands, from 179 to 295 cm⁻¹", "shares_of_its_kinetic_energy": {"P#6": 0.33, "Si#1": 0.25, "O#2": 0.14, "In#3": 0.06, "P#5": 0.02}, "moves_for_a_longest_of_1": {"Si#1": "-0.21 0.63 -0.62", "O#2": "-0.21 0.62 -0.64", "In#3": "0.06 -0.15 0.15", "P#4": "-0.01 0.18 -0.15", "P#5": "0.00 0.18 -0.18", "P#6": "-0.12 0.71 -0.70"}, "changes_of_bonds_with_those_moves": {"O#2–In#3": 1.13}, "direction_of_Si#1's_move": "13° from a ⟨110⟩ direction", "isotopes_in_r²SCAN": [{"change": "¹⁸O in place of ¹⁶O at O#2", "wavenumber_cm⁻¹": 213, "shift_cm⁻¹": -2.0}, {"change": "³⁰Si in place of ²⁸Si at Si#1", "wavenumber_cm⁻¹": 213, "shift_cm⁻¹": -1.9}]}], "modes_above_the_bands_on_the_defect's_other_atoms": [{"r²SCAN_wavenumber_cm⁻¹": 354, "atom_with_the_largest_share": "P (18%), 5.0 Å from the nearest light atom, with In at 2.50 Å, In at 2.57 Å, In at 2.57 Å and In at 2.60 Å"}, {"r²SCAN_wavenumber_cm⁻¹": 353, "atom_with_the_largest_share": "P (20%), 4.3 Å from the nearest light atom, with In at 2.49 Å, In at 2.56 Å, In at 2.56 Å and In at 2.59 Å"}, {"r²SCAN_wavenumber_cm⁻¹": 352, "atom_with_the_largest_share": "P (25%), 4.3 Å from the nearest light atom, with In at 2.49 Å, In at 2.56 Å, In at 2.56 Å and In at 2.59 Å"}], "light_atoms_in_r²SCAN": [{"atom": "O#2", "neighbours_Å": {"Si#1": 1.623, "In#3": 2.268}, "angle_between_them_°": 135, "principal_axes": [{"axis": "-0.40 -0.65 0.65", "force_constant_eV/Å²": 29.3, "own_wavenumber_cm⁻¹": 706, "quartiles_cm⁻¹": [320, 870, 870]}, {"axis": "-0.92 0.28 -0.28", "force_constant_eV/Å²": 4.21, "own_wavenumber_cm⁻¹": 267, "quartiles_cm⁻¹": [180, 260, 310]}, {"axis": "0.00 0.71 0.71", "force_constant_eV/Å²": 2.99, "own_wavenumber_cm⁻¹": 225, "quartiles_cm⁻¹": [170, 180, 250]}]}, {"atom": "Si#1", "neighbours_Å": {"O#2": 1.623, "P#5": 2.318, "P#4": 2.318, "P#6": 2.395}, "principal_axes": [{"axis": "-0.46 -0.63 0.63", "force_constant_eV/Å²": 33.4, "own_wavenumber_cm⁻¹": 569, "quartiles_cm⁻¹": [220, 360, 870]}, {"axis": "0.00 0.71 0.71", "force_constant_eV/Å²": 12.9, "own_wavenumber_cm⁻¹": 354, "quartiles_cm⁻¹": [250, 420, 420]}, {"axis": "-0.89 0.32 -0.32", "force_constant_eV/Å²": 10.8, "own_wavenumber_cm⁻¹": 324, "quartiles_cm⁻¹": [220, 360, 400]}]}], "bonds_by_method_with_64_sites_and_one_k_point_Å": {"Si#1–O#2": {"r²SCAN": 1.624, "HSE06": 1.617, "PBEsol": 1.633, "RPBE": 1.645}}, "host_crystal": {"primitive_cell_Å": ["2.9534 -2.9534 0.0000", "-2.9534 0.0000 -2.9533", "2.9534 2.9534 0.0000"], "supercell_matrices": {"64 sites": [[-2, -4, -2], [-2, 0, 2], [-2, 0, -2]]}}, "run_times": ["r²SCAN relaxation, force constants and local modes, in VASP, in the small cell, on a 2×2×2 k-mesh (64 atoms): 12,155 s on 32 vCPUs (AMD EPYC).", "r²SCAN relaxation and displacements, in VASP, in the small cell (64 atoms): 1,566 s on 16 vCPUs (AMD EPYC).", "HSE06 relaxation and displacements, in VASP, in the small cell (64 atoms): 3,002 s on 32 vCPUs (Intel Xeon).", "PBEsol relaxation and displacements, in VASP, in the small cell (64 atoms): 834 s on 16 vCPUs (AMD EPYC).", "RPBE relaxation and displacements, in VASP, in the small cell (64 atoms): 478 s on 16 vCPUs (AMD EPYC).", "r²SCAN single point at another spin, in VASP, in the small cell (64 atoms): 257 s on 16 vCPUs (AMD EPYC)."]}